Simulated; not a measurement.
{"formula": "Ba8Sb5Te", "space_group": "I-4", "property": "Bader charges", "method": {"name": "r²SCAN+rVV10, with Bader's analysis of the density", "program": "our DFT code", "known_error": "In our tests on over 100 crystals, our DFT code's and VASP's mean charges of an element differed by 0.01 e in the median, and by about 0.3 e at most, in perchlorates, where our DFT code's match a calculation with all the electrons."}, "notes": ["A Bader charge is not an oxidation state: in a salt it's usually smaller, and in an alloy it also counts how the atoms share the space.", "Our own script averages the atoms' charges, and gives any maximum of the density on a bond between two like atoms of a non-metal or metalloid to those atoms.", "Electrons between the atoms, as in an electride, count as an atom's unless the density has a maximum there.", "The values leave out spin–orbit coupling."], "caution": "The crystal's structure or ground state is in some doubt; see the notes after the results.", "structure": {"cell": {"a": 10.451, "c": 10.435}, "sites": [["Ba", "8g", 0.0733, 0.1755, 0.3025], ["Ba", "8g", 0.0728, 0.3214, 0.9445], ["Sb", "2a", 0, 0, 0], ["Sb", "8g", 0.1268, 0.2494, 0.6235], ["Te", "2c", 0, 0.5, 0.25]], "relaxed_in": "r²SCAN+rVV10", "starting_structure": "a guess, made by putting other elements into another crystal's structure, and relaxing or resizing it with learned potentials"}, "values": {"mean_charges_e": {"Ba": 1.28, "Sb": -1.75, "Te": -1.43}, "mean_basin_volumes_Å3": {"Ba": 30.5, "Sb": 54.8, "Te": 52.4}}, "ground_state": {"method": "r²SCAN+rVV10", "program": "our DFT code", "energy_above_hull_meV_per_atom": 15, "magnetic_order": "none"}, "notes_on_the_results": {"notes": ["The remaining notes are on the crystal's structure and ground state.", "The ground state's Fermi level lies about 0.3 eV below a gap of about 1.2 eV, with 1 hole between them for every 14 atoms.", "Spin–orbit coupling takes the ground state's density of states at the Fermi level from 0.71 to 0.43 per eV per atom. So large a change may come from a sharp peak, and is then unreliable."]}, "run_times": {"this_property": ["Our DFT code, r²SCAN+rVV10 single point with Bader charges (14 atoms, 192 k-points): 30 s on 16 vCPUs (AMD EPYC)."]}}